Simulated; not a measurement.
{"formula": "LaEu2Rh", "space_group": "Cmcm", "property": "Bader charges", "method": {"name": "r²SCAN, with Bader's analysis of the density", "program": "our DFT code", "known_error": "In our tests on over 100 crystals, our DFT code's and VASP's mean charges of an element differed by 0.01 e in the median, and by about 0.3 e at most, in perchlorates, where our DFT code's match a calculation with all the electrons."}, "notes": ["A Bader charge is not an oxidation state: in a salt it's usually smaller, and in an alloy it also counts how the atoms share the space.", "Our own script averages the atoms' charges, and gives any maximum of the density on a bond between two like atoms of a non-metal or metalloid to those atoms.", "Electrons between the atoms, as in an electride, count as an atom's unless the density has a maximum there.", "The remaining notes are on the crystal's structure and ground state.", "r²SCAN puts Eu's filled 4f levels too high, which narrows the gap of a compound of divalent Eu or closes it, and its volume can be 5% too small.", "r²SCAN can choose the wrong magnetic order in a metal."], "structure": {"cell": {"a": 3.995, "b": 13.148, "c": 9.926}, "sites": [["La", "4c", 0, 0.0859, 0.25], ["Eu", "8f", 0, 0.3513, 0.0733], ["Rh", "4c", 0, 0.7225, 0.25]], "relaxed_in": "r²SCAN", "starting_structure": "a guess, made by putting other elements into another crystal's structure, and relaxing or resizing it with learned potentials"}, "values": {"mean_charges_e": {"La": 0.53, "Eu": 0.76, "Rh": -2.06}, "mean_basin_volumes_Å3": {"La": 37.0, "Eu": 29.3, "Rh": 34.8}}, "ground_state": {"method": "r²SCAN", "program": "our DFT code", "energy_above_hull_meV_per_atom": 0, "magnetic_order": "antiferromagnetic"}, "run_times": {"this_property": ["Our DFT code, r²SCAN single point with Bader charges (16 atoms, 168 k-points, spin-polarised): 92 s on 16 vCPUs (Intel Xeon)."]}}